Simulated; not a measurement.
{"series": "The cleavage of hcp Ru, with H between sites, 2 in 1 cell", "what_changes": "the plane", "about": "These values are gathered from the members' own records, and the series may have further members that aren't given here. A pair of members is compared in the methods that have both. The methods disagree on it if two put it in opposite orders, each by more than any stated margin, and it's otherwise too close to tell if one is within that margin. Signs are counted likewise. A percentage is null where the mean size is within the margin. Agreement between methods doesn't show that they're right.", "quantities": [{"quantity": "the change in the relaxed work of separation, in eV for each guest", "methods_and_checks": ["The work of separation is the energy to part the crystal at a cut, per unit area, and so is the sum of the two new faces' energies. The rigid one moves the two sides apart with no atom relaxed, and the traction is its slope with the opening. The relaxed work's change for each guest is the guest's energy on the new face less that in the crystal, which is the segregation energy in Rice and Wang's theory of embrittlement. A negative one weakens the crystal. The number of guests is fixed, as in a fast fracture, and every cell is neutral. r²SCAN relaxed a member in VASP 6.6.1 (a patched build), and any other functional is a single point on its structures, strained to its own lattice but for HSE06 and r²SCAN+rVV10. On the cases calculated so far, the main method passed its check against published measurements, most of them taken from abstracts or at second hand: against hydrogen's measured heats of adsorption on metals, less those of solution, the sign was right in 16 of 16. The size was off by 27% (0.19 eV) at the median of 16, and typically 1.3 times the measured one, and the order was right in 96% of the pairs whose measurements differ by over 30%."], "members": [{"member": "(0 0 0 1)", "r2SCAN": -0.97, "PBEsol": -0.91, "RPBE": -0.89, "r2SCAN+rVV10": -0.97}, {"member": "(1 0 -1 0)", "note": "From either of two starts, a single point for PBEsol's value kept under half the moments of the state that it repeats, so it may be another magnetic state's. From either of two starts, a single point for RPBE's value kept under half the moments of the state that it repeats, so it may be another magnetic state's. r²SCAN gave the host's atoms at the faces moments of up to 0.61 μB, though the crystal isn't a magnet. It tends to overstate metals' magnetism.", "r2SCAN": -0.96, "PBEsol": -0.89, "RPBE": -0.89, "r2SCAN+rVV10": -0.95}], "agreement": {"margin": 0.03, "all methods": {"on_each_member's_sign": {"agree": 2, "disagree": 0}, "on_each_pair's_order": {"agree": 0, "disagree": 0, "too_close_to_tell": 1}}, "PBEsol against r2SCAN": {"on_each_member's_sign": {"agree": 2, "disagree": 0}, "on_each_pair's_order": {"agree": 0, "disagree": 0, "too_close_to_tell": 1}, "mean_difference": 0.065, "mean_absolute_difference_as_percent_of_the_mean_size": 6.7, "mean_absolute_difference_in_changes_between_members_as_percent_of_their_mean_size": null}, "RPBE against r2SCAN": {"on_each_member's_sign": {"agree": 2, "disagree": 0}, "on_each_pair's_order": {"agree": 0, "disagree": 0, "too_close_to_tell": 1}, "mean_difference": 0.075, "mean_absolute_difference_as_percent_of_the_mean_size": 7.8, "mean_absolute_difference_in_changes_between_members_as_percent_of_their_mean_size": null}, "r2SCAN+rVV10 against r2SCAN": {"on_each_member's_sign": {"agree": 2, "disagree": 0}, "on_each_pair's_order": {"agree": 0, "disagree": 0, "too_close_to_tell": 1}, "mean_difference": 0.005, "mean_absolute_difference_as_percent_of_the_mean_size": 0.5, "mean_absolute_difference_in_changes_between_members_as_percent_of_their_mean_size": null}}}, {"quantity": "the change in the peak of the rigid traction, in per cent", "methods_and_checks": ["The work of separation is the energy to part the crystal at a cut, per unit area, and so is the sum of the two new faces' energies. The rigid one moves the two sides apart with no atom relaxed, and the traction is its slope with the opening. The relaxed work's change for each guest is the guest's energy on the new face less that in the crystal, which is the segregation energy in Rice and Wang's theory of embrittlement. A negative one weakens the crystal. The number of guests is fixed, as in a fast fracture, and every cell is neutral. r²SCAN relaxed a member in VASP 6.6.1 (a patched build), and any other functional is a single point on its structures, strained to its own lattice but for HSE06 and r²SCAN+rVV10. On the cases calculated so far, the main method passed its check against published measurements, most of them taken from abstracts or at second hand: against hydrogen's measured heats of adsorption on metals, less those of solution, the sign was right in 16 of 16. The size was off by 27% (0.19 eV) at the median of 16, and typically 1.3 times the measured one, and the order was right in 96% of the pairs whose measurements differ by over 30%."], "members": [{"member": "(0 0 0 1)", "r2SCAN": -21.6, "PBEsol": -18.6, "RPBE": -19.0, "r2SCAN+rVV10": -20.9}, {"member": "(1 0 -1 0)", "note": "From either of two starts, a single point for PBEsol's value kept under half the moments of the state that it repeats, so it may be another magnetic state's. From either of two starts, a single point for RPBE's value kept under half the moments of the state that it repeats, so it may be another magnetic state's. r²SCAN gave the host's atoms at the faces moments of up to 0.61 μB, though the crystal isn't a magnet. It tends to overstate metals' magnetism.", "r2SCAN": -11.5, "PBEsol": -10.0, "RPBE": -10.1, "r2SCAN+rVV10": -11.1}], "agreement": {"margin": 1.0, "all methods": {"on_each_member's_sign": {"agree": 2, "disagree": 0}, "on_each_pair's_order": {"agree": 1, "disagree": 0}}, "PBEsol against r2SCAN": {"on_each_member's_sign": {"agree": 2, "disagree": 0}, "on_each_pair's_order": {"agree": 1, "disagree": 0}, "mean_difference": 2.25, "mean_absolute_difference_as_percent_of_the_mean_size": 13.6, "mean_absolute_difference_in_changes_between_members_as_percent_of_their_mean_size": 14.9}, "RPBE against r2SCAN": {"on_each_member's_sign": {"agree": 2, "disagree": 0}, "on_each_pair's_order": {"agree": 1, "disagree": 0}, "mean_difference": 2.0, "mean_absolute_difference_as_percent_of_the_mean_size": 12.1, "mean_absolute_difference_in_changes_between_members_as_percent_of_their_mean_size": 11.9}, "r2SCAN+rVV10 against r2SCAN": {"on_each_member's_sign": {"agree": 2, "disagree": 0}, "on_each_pair's_order": {"agree": 1, "disagree": 0}, "mean_difference": 0.55, "mean_absolute_difference_as_percent_of_the_mean_size": 3.3, "mean_absolute_difference_in_changes_between_members_as_percent_of_their_mean_size": 3.0}}}]}